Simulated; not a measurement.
{"material": "C2/m NbSb₂(10-1) on P2₁/c La₂SiO₅(10-1)", "family": "metals on semiconductors and insulators", "design": {"substrate": "La2SiO5", "film": "NbSb2", "fit": 1}, "method": "One abrupt interface between two stoichiometric slabs in vacuum, at 0 K, with the film strained to the substrate. Indices are on the axes of each space group's standard setting. Each crystal was relaxed beforehand in r²SCAN+rVV10 in VASP. The learned potential PET-MAD ranked its faces and endings, and with D3 chose the arrangement, and but for magnetic metals and some other magnets set the film's thinning and inner displacements and each slab's far face, which DFT holds as they are. r²SCAN+rVV10 in our DFT code (PAW, 480 eV, dipole correction) relaxed up to 6 Å on each side of the interface, and the same atoms of each slab alone, for up to three pairs of endings. The values are those of the pair with the highest work of separation less the cost of its two cuts, which is the potential's less what the bare slabs gain in DFT. Band edges are those of the unstrained bulk crystals in HSE06, plus any spin–orbit shift from r²SCAN in VASP, lined up by the atoms' potentials in each slab's middle, and followed to the interface along any field there.", "check_against_measurements": {"summary": "The barriers were compared with published measurements on 249 pairs, whatever face was measured and with a pair's two barriers related by its measured gap, and were 0.45 eV off for electrons and 0.53 for holes (root mean square), with the largest misses on wide gaps. Their differences between two substrates under one metal beat predicting none, though for electrons only narrowly without the gaps of over 5 eV, but those between two metals on one substrate didn't: they were 0.44 eV off against 0.38, though 70% of those measured at 0.2 eV or more had the right sign. The works were compared with those of 62 pairs, mostly from liquid drops on ceramics or glass and then raised by 28% (the median by which the solid metals' calculated surface energies exceed their liquids' measured surface tensions), and were 0.76 J/m² too high on average, most of all on nitrides, SiC and diamond, and their differences were worse than predicting none (1.04 against 0.54 J/m²). The dipole is unchecked. Where two metals' barriers were calculated to differ by 0.65 eV or more, the measured difference was typically a third of that, so a ranking of metals is the calculation's, and may not hold in real contacts. The 25 electron barriers that were calculated at 0.6 eV or less, with 1.5 eV or more for holes, were 0.5 eV too low on average. About a fifth of the library was added after this comparison: most of its magnets, ordered alloys and semimetals, every crystal of over 24 atoms, and those with Pr, Nd or a noble gas. Eleven electron barriers with those metals, seven of them Cr's, were then 0.77 eV off, or 0.43 without Cr on BN, which was 2.2 eV too low. Three more were stopped unfinished.", "properties": {"electron barrier": {"bar": "missed, with an error in a change of substrate of 0.63 eV, against a bar of 0.40 and 1.31 for predicting no change", "least_change_taken_as_resolved": "0.65 eV"}, "hole barrier": {"bar": "missed, with an error in a change of substrate of 0.80 eV, against a bar of 0.40 and 1.71 for predicting no change", "least_change_taken_as_resolved": "0.8 eV"}}, "failed": {"a barrier's change between two metals on one substrate": "an error of 0.44 eV, against a bar of 0.40 and 0.38 for predicting no change", "work of separation": "an error in a change of 1.04 J/m², against a bar of 0.45 and 0.54 for predicting no change"}}, "known_limit": "Against measurements of liquid metals on crystals with a gap, this method's works of separation did worse than predicting no change. They are those of ideal, clean faces, and can be many times the measured ones, above all on diamond, SiC and nitrides.", "warnings": ["Only those faces of La₂SiO₅ that have small cells were tried, so it may have one of lower energy.", "Nothing tests how far the two crystals would react in time, or whether this interface could be grown. Other faces, endings or oxygen contents can give very different values."], "caution": "Some of these results are doubtful; see the notes after them.", "substrate": {"formula": "La2SiO5", "space_group": "P2_1/c", "lattice_lengths_A": [9.279, 7.502, 7.012], "face": "(10-1)", "cells_in_the_ending": 1, "outer_planes_before_relaxing": "O₂, O₃ at 0.4 Å, La₂Si at 1.0 Å, La₂Si at 1.3 Å", "on_the_relaxed_bare_face": "each element's outermost atom lies at a depth of 0.0 Å for O, 0.9 Å for La and 1.0 Å for Si", "hse06_gap_eV": 6.24, "r2scan_rvv10_gap_without_spin_orbit_coupling_eV": 5.07, "spin_orbit_coupling_included": true, "bare_ionisation_energy_eV": 6.97, "bare_electron_affinity_eV": 0.73}, "film": {"formula": "NbSb2", "space_group": "C2/m", "lattice_lengths_A": [10.262, 3.658, 8.371], "face": "(10-1)", "cells_in_the_ending": 1, "outer_planes_before_relaxing": "Sb, Sb at 0.7 Å, Nb at 1.3 Å, Nb at 1.9 Å", "on_the_relaxed_bare_face": "each element's outermost atom lies at a depth of 0.0 Å for Sb and 1.3 Å for Nb", "note": "The lattice lengths are the unstrained crystal's, and the bare levels the strained film's.", "bare_work_function_eV": 4.86}, "fit": "2 cells of NbSb₂(10-1) on 1 of La₂SiO₅(10-1), with [010] along [010], in 72.6 Å² and 132 atoms; the film is strained by +2.5% and +2.5% in the plane and −1.1% along its normal", "values": {"electron_barrier_eV": 3.53, "hole_barrier_eV": 2.71, "work_of_separation_J_per_m2": 0.44, "shortest_distance_across_A": 2.26, "interface_dipole_eV": 0.6}, "standard_errors": {}, "definitions": {"electron_barrier_eV": "The substrate's conduction edge less the Fermi level.", "hole_barrier_eV": "The Fermi level less the substrate's valence edge.", "work_of_separation_J_per_m2": "The energy to part the interface into two relaxed slabs, with the film still strained.", "shortest_distance_across_A": "The shortest distance between an atom of the substrate and one of the film.", "interface_dipole_eV": "How far joining raises the film's levels against the substrate's, from where a common vacuum level puts them."}, "search": ["the learned potential PET-MAD, with D3's dispersion, relaxed 32 placings, and has a work of separation of 0.69 J/m² for this one", "La₂SiO₅ ends, before relaxing and in one cell of its face, in O₂, O₃ at 0.4 Å, La₂Si at 1.0 Å, La₂Si at 1.3 Å", "NbSb₂ ends, before relaxing and in one cell of its face, in Sb, Sb at 0.7 Å, Nb at 1.3 Å, Nb at 1.9 Å"], "other_endings": [], "bonding": "shortest distance across 2.26 Å (Nb–O, the film's atom first); contacts within 1.17 times their covalent radii and 0.7 Å of both atoms' shortest: Nb–O 1.4 per nm² at 2.26 Å, Sb–La 9.6 per nm² at 3.43–3.84 Å", "structure": {"cell_A": [[7.502, 0.0, 0.0], [0.0, 9.682, 0.0], [0.0, 0.0, 44.8]], "symbols": "O O O O O La La Si Si La La O O O O O O O O O O La La Si Si La La O O O O O O O O O O La La Si Si La La O O O O O O O O O O La La Si Si La La O O O O O O O O O O La La Si Si La La O O O O O O O O O O La La Si Si La La O O O O O Sb Sb Nb Nb Sb Sb Sb Sb Nb Nb Sb Sb Sb Sb Nb Nb Sb Sb Sb Sb Nb Nb Sb Sb Sb Sb Nb Nb Sb Sb Sb Sb Nb Nb Sb Sb", "substrate_atoms": 96, "positions_from_the_learned_potential_A": [[0.63, 5.78, 7.22], [3.93, 2.33, 7.49], [2.77, 9.48, 7.65], [5.67, 4.46, 7.77], [6.58, 9.47, 7.87], [2.7, 4.43, 8.06], [0.91, 8.07, 8.14], [6.99, 5.23, 8.26], [3.11, 1.22, 8.35], [4.74, 8.19, 8.55], [6.19, 2.09, 8.54], [2.89, 6.65, 8.84], [1.83, 2.0, 8.95], [6.57, 6.59, 9.11], [0.35, 4.16, 9.17], [4.26, 0.77, 9.47], [3.22, 4.27, 10.34], [7.19, 0.87, 10.64], [0.99, 8.15, 10.64], [5.61, 2.99, 10.81], [4.7, 7.98, 10.9], [1.1, 2.95, 11.15], [2.81, 6.58, 11.28], [4.33, 3.73, 11.43], [0.56, 9.49, 11.5], [6.57, 6.62, 11.64], [4.9, 0.58, 11.77], [0.97, 5.25, 12.05], [1.84, 0.55, 12.13], [4.74, 5.08, 12.26], [3.47, 2.67, 12.33], [6.97, 8.92, 12.59], [0.53, 2.81, 13.53], [4.03, 9.06, 13.79], [2.76, 6.65, 13.86], [5.65, 1.49, 13.99], [6.55, 6.49, 14.08], [2.6, 1.5, 14.36], [0.94, 5.1, 14.48], [6.92, 2.26, 14.61], [3.17, 8.0, 14.7], [4.69, 5.16, 14.83], [6.35, 8.77, 14.94], [2.8, 3.77, 15.23], [1.89, 8.77, 15.31], [6.51, 3.61, 15.45], [0.28, 1.21, 15.52], [4.28, 7.45, 15.78], [3.22, 1.35, 16.71], [7.22, 7.59, 16.97], [0.99, 5.19, 17.04], [5.61, 0.03, 17.18], [4.7, 5.03, 17.26], [1.15, 0.03, 17.55], [2.82, 3.64, 17.66], [4.34, 0.79, 17.8], [0.58, 6.54, 17.88], [6.57, 3.7, 18.01], [4.91, 7.3, 18.13], [0.95, 2.31, 18.42], [1.86, 7.31, 18.5], [4.74, 2.14, 18.63], [3.47, 9.42, 18.7], [6.97, 5.98, 18.96], [0.53, 9.56, 19.9], [4.04, 6.08, 20.12], [2.78, 3.68, 20.23], [5.64, 8.26, 20.33], [6.55, 3.52, 20.45], [2.59, 8.22, 20.72], [0.93, 2.17, 20.9], [6.93, 8.97, 20.97], [3.19, 5.04, 21.05], [4.7, 2.19, 21.23], [6.42, 5.79, 21.35], [2.77, 0.85, 21.65], [1.9, 5.78, 21.65], [6.53, 0.61, 21.85], [0.31, 7.87, 21.79], [4.29, 4.51, 22.14], [3.27, 8.03, 22.94], [7.27, 4.63, 23.37], [0.81, 2.18, 23.54], [5.69, 6.74, 23.48], [4.73, 2.11, 23.6], [1.3, 6.72, 23.92], [2.81, 0.63, 24.03], [4.41, 7.53, 24.04], [0.6, 3.61, 24.34], [6.61, 0.63, 24.37], [4.7, 4.34, 24.49], [0.96, 8.94, 24.47], [2.06, 4.21, 24.69], [4.77, 8.93, 24.76], [3.55, 6.47, 24.91], [7.0, 3.45, 25.6], [4.84, 9.03, 37.58], [4.84, 5.27, 37.07], [2.97, 7.19, 36.19], [6.72, 0.59, 35.7], [4.84, 2.85, 35.42], [4.84, 8.52, 34.4], [2.97, 5.67, 33.79], [2.97, 1.74, 33.09], [4.84, 3.84, 32.54], [4.86, 6.97, 31.88], [2.96, 9.08, 31.43], [2.96, 5.11, 30.63], [4.85, 2.43, 30.02], [4.87, 8.04, 29.12], [2.98, 0.53, 28.86], [6.86, 3.55, 27.78], [4.85, 5.5, 27.65], [4.71, 1.64, 26.95], [1.09, 9.03, 37.58], [1.09, 5.27, 37.07], [6.72, 7.19, 36.19], [2.97, 0.59, 35.7], [1.09, 2.85, 35.42], [1.09, 8.52, 34.4], [6.72, 5.67, 33.79], [6.72, 1.74, 33.09], [1.09, 3.84, 32.54], [1.07, 6.97, 31.89], [6.72, 9.11, 31.39], [6.72, 5.09, 30.58], [1.07, 2.41, 30.02], [1.08, 7.99, 29.1], [6.71, 0.61, 28.79], [2.88, 3.63, 28.14], [1.18, 5.7, 27.3], [1.19, 1.42, 26.98]], "relaxed_positions_A": [[0.63, 5.78, 7.22], [3.93, 2.33, 7.49], [2.77, 9.48, 7.65], [5.67, 4.46, 7.77], [6.58, 9.47, 7.87], [2.7, 4.43, 8.06], [0.91, 8.07, 8.14], [6.99, 5.23, 8.26], [3.11, 1.22, 8.35], [4.74, 8.19, 8.55], [6.19, 2.09, 8.54], [2.89, 6.65, 8.84], [1.83, 2.0, 8.95], [6.57, 6.59, 9.11], [0.35, 4.16, 9.17], [4.26, 0.77, 9.47], [3.22, 4.27, 10.34], [7.19, 0.87, 10.64], [0.99, 8.15, 10.64], [5.61, 2.99, 10.81], [4.7, 7.98, 10.9], [1.1, 2.95, 11.15], [2.81, 6.58, 11.28], [4.33, 3.73, 11.43], [0.56, 9.49, 11.5], [6.57, 6.62, 11.64], [4.9, 0.58, 11.77], [0.97, 5.25, 12.05], [1.84, 0.55, 12.13], [4.74, 5.08, 12.26], [3.47, 2.67, 12.33], [6.97, 8.92, 12.59], [0.53, 2.81, 13.53], [4.03, 9.06, 13.79], [2.76, 6.65, 13.86], [5.65, 1.49, 13.99], [6.55, 6.49, 14.08], [2.6, 1.5, 14.36], [0.94, 5.1, 14.48], [6.92, 2.26, 14.61], [3.17, 8.0, 14.7], [4.69, 5.16, 14.83], [6.35, 8.77, 14.94], [2.8, 3.77, 15.23], [1.89, 8.77, 15.31], [6.51, 3.61, 15.45], [0.28, 1.21, 15.52], [4.28, 7.45, 15.78], [3.22, 1.35, 16.71], [7.22, 7.59, 16.97], [0.99, 5.19, 17.04], [5.61, 0.03, 17.18], [4.7, 5.03, 17.26], [1.15, 0.03, 17.55], [2.82, 3.64, 17.66], [4.34, 0.79, 17.8], [0.58, 6.54, 17.88], [6.57, 3.7, 18.01], [4.91, 7.3, 18.13], [0.95, 2.31, 18.42], [1.86, 7.31, 18.5], [4.74, 2.14, 18.63], [3.47, 9.42, 18.7], [6.97, 5.98, 18.96], [0.53, 9.56, 19.9], [4.02, 6.1, 20.15], [2.77, 3.69, 20.24], [5.64, 8.24, 20.35], [6.55, 3.54, 20.46], [2.58, 8.22, 20.71], [0.92, 2.17, 20.87], [6.92, 8.97, 20.97], [3.16, 5.05, 21.05], [4.69, 2.21, 21.21], [6.39, 5.82, 21.34], [2.77, 0.87, 21.65], [1.88, 5.79, 21.67], [6.51, 0.62, 21.85], [0.3, 7.89, 21.81], [4.28, 4.51, 22.14], [3.26, 8.06, 22.97], [7.21, 4.64, 23.43], [0.79, 2.19, 23.57], [5.68, 6.78, 23.51], [4.72, 2.13, 23.64], [1.29, 6.73, 23.94], [2.79, 0.63, 24.0], [4.39, 7.55, 24.07], [0.57, 3.62, 24.37], [6.6, 0.62, 24.34], [4.72, 4.38, 24.45], [0.93, 8.96, 24.51], [2.02, 4.23, 24.72], [4.74, 8.95, 24.82], [3.53, 6.47, 24.92], [7.0, 3.41, 25.66], [4.93, 9.0, 37.73], [4.93, 5.24, 37.22], [3.06, 7.17, 36.34], [6.81, 0.57, 35.84], [4.93, 2.82, 35.56], [4.93, 8.49, 34.55], [3.06, 5.64, 33.94], [3.06, 1.71, 33.24], [4.93, 3.81, 32.69], [4.94, 6.94, 32.01], [3.04, 9.07, 31.55], [3.06, 5.04, 30.78], [4.97, 2.35, 30.12], [4.94, 7.92, 29.25], [3.07, 0.41, 28.93], [6.89, 3.54, 27.92], [4.89, 5.53, 27.68], [4.79, 1.59, 27.1], [1.18, 9.0, 37.73], [1.18, 5.24, 37.22], [6.81, 7.17, 36.34], [3.06, 0.57, 35.84], [1.18, 2.82, 35.56], [1.18, 8.49, 34.55], [6.81, 5.64, 33.94], [6.81, 1.71, 33.24], [1.18, 3.81, 32.69], [1.17, 6.94, 32.01], [6.82, 9.08, 31.5], [6.82, 5.02, 30.73], [1.13, 2.36, 30.11], [1.15, 7.88, 29.2], [6.79, 0.49, 28.87], [3.03, 3.56, 28.29], [1.25, 5.64, 27.36], [1.29, 1.49, 27.1]], "largest_force_eV_per_A": 0.071}, "notes_on_the_results": {"warnings": ["NbSb₂ has few states at its Fermi level, which its faces, strain or doping can therefore move, and it's calculated without spin–orbit coupling."]}, "run_times": ["structure search with the learned potential PET-MAD and D3 (132 atoms): 1,217 s on 16 vCPUs (AMD EPYC).", "r²SCAN+rVV10 potentials and edges of a bulk crystal in our DFT code (32 atoms): 19 s on 16 vCPUs (Intel Xeon).", "HSE06 band edges of a bulk crystal in our DFT code (32 atoms): 12 s on 60 vCPUs (AMD EPYC).", "r²SCAN+rVV10 relaxation of a slab in our DFT code, 3 runs (36 to 132 atoms): 41 to 343 s each on 16 vCPUs (AMD EPYC, Intel Xeon).", "r²SCAN+rVV10 single point of a slab in our DFT code (132 atoms): 314 s on 60 vCPUs (AMD EPYC).", "r²SCAN+rVV10 single point of a slab in our DFT code, 2 runs (36 to 96 atoms): 54 to 272 s each on 16 vCPUs (AMD EPYC, Intel Xeon)."]}